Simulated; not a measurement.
{"material": "Pnma Ba₃GeO(010) on Imm2 SrSi₆N₈(010)", "family": "junctions of semiconductors and insulators", "design": {"substrate": "SrSi6N8", "film": "Ba3GeO", "fit": 1}, "method": "One abrupt interface between two stoichiometric slabs in vacuum, at 0 K, with the film strained to the substrate. Indices are on the axes of each space group's standard setting. Each crystal was relaxed beforehand in r²SCAN+rVV10 in VASP. The learned potential PET-MAD ranked its faces and endings, and with D3 chose the arrangement, and but for magnetic metals and some other magnets set the film's thinning and inner displacements and each slab's far face, which DFT holds as they are. r²SCAN+rVV10 in our DFT code (PAW, 480 eV, dipole correction) relaxed up to 6 Å on each side of the interface, and the same atoms of each slab alone, for up to three pairs of endings. The values are those of the pair with the highest work of separation less the cost of its two cuts, which is the potential's less what the bare slabs gain in DFT. Band edges are those of the unstrained bulk crystals in HSE06, plus any spin–orbit shift from r²SCAN in VASP, lined up by the atoms' potentials in each slab's middle, and followed to the interface along any field there.", "check_against_measurements": {"summary": "The valence offsets were compared with published measurements on 103 pairs, whatever face was measured, and the conduction offsets on 40, many of them derived from measured gaps. They were 0.91 and 0.93 eV off (root mean square). Half of the valence offsets were within 0.38 eV, but 19 missed by over 1 eV, and the worst by 3.9 eV. Sorted afterwards, those with a face that is said to be made neutral by a partly filled plane, or with a warning of a field, did no better than predicting no change, and those with a gap of over 6 eV were about 1.2 eV off. The work and the dipole are unchecked. About a fifth of the library was added after this comparison: most of its magnets, ordered alloys and semimetals, every crystal of over 24 atoms, and those with Pr, Nd or a noble gas.", "properties": {"valence offset": {"bar": "missed, with a mean error in a change of 0.92 eV, against a bar of 0.35 and 1.76 for predicting no change", "least_change_taken_as_resolved": "0.95 eV"}, "conduction offset": {"bar": "missed, with a mean error in a change of 0.70 eV, against a bar of 0.35 and 1.42 for predicting no change", "least_change_taken_as_resolved": "0.95 eV"}}}, "known_limit": "Our DFT code often warns that a k-mesh, which is shifted off Γ, lacks the crystal's symmetry. For 107 bulk crystals with that warning, the HSE06 gaps were within 0.1 eV of VASP's. Its effect on the slabs is untested.", "warnings": ["Nothing tests how far the two crystals would react in time, or whether this interface could be grown. Other faces, endings or oxygen contents can give very different values."], "caution": "Some of these results are doubtful; see the notes after them.", "substrate": {"formula": "SrSi6N8", "space_group": "Imm2", "lattice_lengths_A": [7.863, 9.268, 4.807], "face": "(010)", "cells_in_the_ending": 1, "outer_planes_before_relaxing": "N₃, Si₂ at 0.3 Å, Si at 0.7 Å, SrN₂ at 1.8 Å", "on_the_relaxed_bare_face": "each element's outermost atom lies at a depth of 0.0 Å for N, 0.5 Å for Si and 1.6 Å for Sr", "hse06_gap_eV": 4.44, "r2scan_rvv10_gap_without_spin_orbit_coupling_eV": 3.67, "spin_orbit_coupling_included": true, "bare_ionisation_energy_eV": 6.8, "bare_electron_affinity_eV": 2.36}, "film": {"formula": "Ba3GeO", "space_group": "Pnma", "lattice_lengths_A": [7.586, 10.701, 7.507], "face": "(010)", "cells_in_the_ending": 1, "outer_planes_before_relaxing": "O, Ba₂ at 0.4 Å, Ba₂Ge₂ at 2.7 Å (the cut goes through a plane of O₂, and leaves it partly filled, with O)", "on_the_relaxed_bare_face": "each element's outermost atom lies at a depth of 0.0 Å for O, 0.1 Å for Ba and 2.4 Å for Ge", "note": "The lattice lengths are the unstrained crystal's, and the bare levels the strained film's.", "hse06_gap_eV": 0.58, "r2scan_rvv10_gap_without_spin_orbit_coupling_eV": 0.47, "spin_orbit_coupling_included": true, "bare_ionisation_energy_eV": 1.93, "bare_electron_affinity_eV": 1.35}, "fit": "2 cells of Ba₃GeO(010) on 3 of SrSi₆N₈(010), with [100] along [100], in 113.4 Å² and 280 atoms; the film is strained by +3.6% and −4.0% in the plane and +0.3% along its normal", "values": {"valence_offset_eV": 2.34, "conduction_offset_eV": -1.52, "work_of_separation_J_per_m2": 1.11, "shortest_distance_across_A": 1.65, "interface_dipole_eV": -2.53, "alignment": "straddling (type I), with the lower conduction edge in Ba₃GeO and the higher valence edge in Ba₃GeO"}, "standard_errors": {}, "definitions": {"valence_offset_eV": "The film's valence edge less the substrate's.", "conduction_offset_eV": "The film's conduction edge less the substrate's.", "work_of_separation_J_per_m2": "The energy to part the interface into two relaxed slabs, with the film still strained.", "shortest_distance_across_A": "The shortest distance between an atom of the substrate and one of the film.", "interface_dipole_eV": "How far joining raises the film's levels against the substrate's, from where a common vacuum level puts them."}, "search": ["the learned potential PET-MAD, with D3's dispersion, relaxed 32 placings, and has a work of separation of 1.12 J/m² for this one", "SrSi₆N₈ ends, before relaxing and in one cell of its face, in N₃, Si₂ at 0.3 Å, Si at 0.7 Å, SrN₂ at 1.8 Å", "Ba₃GeO ends, before relaxing and in one cell of its face, in O, Ba₂ at 0.4 Å, Ba₂Ge₂ at 2.7 Å (the cut goes through a plane of O₂, and leaves it partly filled, with O)"], "other_endings": [], "bonding": "shortest distance across 1.65 Å (O–Si, the film's atom first); contacts within 1.17 times their covalent radii and 0.7 Å of both atoms' shortest: O–Si 0.9 per nm² at 1.65 Å, Ba–N 6.2 per nm² at 2.63–3.17 Å, Ba–Si 2.6 per nm² at 3.27–3.34 Å", "structure": {"cell_A": [[0.0, 7.863, 0.0], [-14.42, 0.0, 0.0], [0.0, 0.0, 60.48]], "symbols": "N N N Si Si Si Sr N N Si Si Si N N N N N N Si Si Si Sr N N Si Si Si N N N N N N Si Si Si Sr N N Si Si Si N N N N N N Si Si Si Sr N N Si Si Si N N N N N N Si Si Si Sr N N Si Si Si N N N N N N Si Si Si Sr N N Si Si Si N N N N N N Si Si Si Sr N N Si Si Si N N N N N N Si Si Si Sr N N Si Si Si N N N N N N Si Si Si Sr N N Si Si Si N N N N N N Si Si Si Sr N N Si Si Si N N N N N N Si Si Si Sr N N Si Si Si N N N N N N Si Si Si Sr N N Si Si Si N N N O Ba Ba Ba Ba Ge Ge Ba Ba O O Ba Ba Ba Ba Ge Ge Ba Ba O O Ba Ba Ba Ba Ge Ge Ba Ba O O Ba Ba Ba Ba Ge Ge Ba Ba O O Ba Ba Ba Ba Ge Ge Ba Ba O O Ba Ba Ba Ba Ge Ge Ba Ba O O Ba Ba Ba Ba Ge Ge Ba Ba O O Ba Ba Ba Ba Ge Ge Ba Ba O O Ba Ba Ba Ba Ge Ge Ba Ba O O Ba Ba Ba Ba Ge Ge Ba Ba O", "substrate_atoms": 180, "positions_from_the_learned_potential_A": [[-6.67, 1.52, 7.38], [-6.67, 6.35, 7.38], [-9.05, 0.0, 7.47], [-5.12, 1.42, 7.88], [-5.12, 6.45, 7.88], [-7.34, 0.0, 7.85], [-7.19, 3.94, 9.02], [-9.33, 5.53, 9.11], [-9.33, 2.34, 9.11], [-7.3, 0.0, 10.26], [-4.86, 6.26, 10.62], [-4.87, 1.61, 10.62], [-8.97, 0.0, 10.8], [-6.57, 6.43, 10.94], [-6.57, 1.43, 10.94], [-8.96, 5.36, 11.92], [-8.96, 2.5, 11.92], [-6.56, 3.93, 12.04], [-7.26, 5.53, 12.26], [-7.26, 2.34, 12.26], [-4.9, 3.93, 12.56], [-4.81, 0.0, 13.74], [-6.94, 1.64, 13.74], [-6.94, 6.23, 13.74], [-4.9, 3.93, 14.92], [-7.26, 2.33, 15.23], [-7.26, 5.53, 15.23], [-6.56, 3.93, 15.44], [-8.97, 2.5, 15.57], [-8.97, 5.36, 15.57], [-6.56, 1.43, 16.55], [-6.56, 6.43, 16.55], [-8.96, 0.0, 16.67], [-4.86, 1.6, 16.89], [-4.86, 6.26, 16.89], [-7.3, 0.0, 17.2], [-7.21, 3.93, 18.38], [-9.35, 5.57, 18.38], [-9.35, 2.29, 18.38], [-7.3, 0.0, 19.55], [-4.85, 6.26, 19.87], [-4.87, 1.59, 19.85], [-8.96, 7.86, 20.09], [-6.56, 6.44, 20.24], [-6.57, 1.44, 20.18], [-8.97, 5.34, 21.14], [-8.97, 2.47, 21.21], [-6.57, 3.9, 21.38], [-7.28, 5.49, 21.49], [-7.25, 2.28, 21.55], [-4.89, 3.92, 21.88], [-4.8, 7.65, 23.07], [-6.92, 1.47, 22.99], [-7.08, 6.14, 23.07], [-4.91, 3.96, 24.31], [-7.36, 2.09, 24.49], [-7.55, 5.06, 24.2], [-6.61, 3.74, 24.71], [-9.06, 2.29, 24.69], [-8.97, 5.15, 25.09], [-1.86, 1.52, 7.38], [-1.87, 6.35, 7.38], [-4.24, 0.0, 7.47], [-0.32, 1.42, 7.88], [-0.32, 6.45, 7.88], [-2.54, 0.0, 7.85], [-2.38, 3.94, 9.02], [-4.53, 5.53, 9.11], [-4.53, 2.34, 9.11], [-2.5, 0.0, 10.26], [-0.06, 6.26, 10.62], [-0.06, 1.61, 10.62], [-4.17, 0.0, 10.8], [-1.76, 6.43, 10.94], [-1.76, 1.43, 10.94], [-4.16, 5.36, 11.92], [-4.16, 2.5, 11.92], [-1.75, 3.93, 12.04], [-2.45, 5.53, 12.26], [-2.45, 2.34, 12.26], [-0.09, 3.93, 12.56], [-0.0, 0.0, 13.74], [-2.14, 1.64, 13.74], [-2.14, 6.23, 13.74], [-0.09, 3.93, 14.92], [-2.46, 2.33, 15.23], [-2.46, 5.53, 15.23], [-1.75, 3.93, 15.44], [-4.16, 2.5, 15.57], [-4.16, 5.36, 15.57], [-1.76, 1.43, 16.55], [-1.76, 6.43, 16.55], [-4.16, 0.0, 16.67], [-0.05, 1.6, 16.89], [-0.05, 6.26, 16.89], [-2.49, 0.0, 17.2], [-2.4, 3.93, 18.38], [-4.54, 5.57, 18.38], [-4.54, 2.29, 18.38], [-2.49, 0.0, 19.55], [-0.05, 6.28, 19.85], [-0.05, 1.6, 19.85], [-4.16, 7.86, 20.08], [-1.75, 6.45, 20.24], [-1.75, 1.43, 20.21], [-4.19, 5.38, 21.22], [-4.16, 2.52, 21.15], [-1.77, 3.96, 21.3], [-2.48, 5.56, 21.55], [-2.47, 2.36, 21.47], [-0.1, 3.97, 21.81], [-0.14, 0.01, 22.92], [-2.18, 1.67, 23.0], [-2.18, 6.3, 23.04], [-0.13, 4.03, 24.14], [-2.69, 2.64, 24.21], [-2.63, 5.66, 24.58], [-1.79, 4.01, 24.69], [-4.13, 2.54, 25.0], [-4.32, 5.49, 24.78], [-11.48, 1.52, 7.38], [-11.48, 6.35, 7.38], [-13.85, 0.0, 7.47], [-9.93, 1.42, 7.88], [-9.93, 6.45, 7.88], [-12.15, 0.0, 7.85], [-12.0, 3.94, 9.02], [-14.14, 5.53, 9.11], [-14.14, 2.34, 9.11], [-12.11, 0.0, 10.26], [-9.67, 6.26, 10.62], [-9.67, 1.61, 10.62], [-13.78, 0.0, 10.8], [-11.37, 6.43, 10.94], [-11.37, 1.43, 10.94], [-13.77, 5.36, 11.92], [-13.77, 2.5, 11.92], [-11.36, 3.93, 12.04], [-12.06, 5.53, 12.26], [-12.06, 2.34, 12.26], [-9.7, 3.93, 12.56], [-9.61, 0.0, 13.74], [-11.75, 1.64, 13.74], [-11.75, 6.23, 13.74], [-9.7, 3.93, 14.92], [-12.07, 2.33, 15.23], [-12.07, 5.53, 15.23], [-11.37, 3.93, 15.44], [-13.77, 2.5, 15.57], [-13.77, 5.36, 15.57], [-11.37, 1.43, 16.55], [-11.37, 6.43, 16.55], [-13.77, 0.0, 16.67], [-9.67, 1.6, 16.89], [-9.67, 6.26, 16.89], [-12.11, 0.0, 17.2], [-12.02, 3.93, 18.38], [-14.15, 5.57, 18.38], [-14.15, 2.29, 18.38], [-12.11, 0.0, 19.55], [-9.66, 6.27, 19.85], [-9.65, 1.6, 19.85], [-13.77, 0.01, 20.09], [-11.36, 6.44, 20.21], [-11.36, 1.42, 20.21], [-13.75, 5.39, 21.18], [-13.78, 2.52, 21.17], [-11.36, 3.92, 21.34], [-12.04, 5.53, 21.49], [-12.09, 2.33, 21.48], [-9.68, 3.92, 21.84], [-9.57, 0.15, 22.88], [-11.8, 1.58, 23.0], [-11.64, 6.22, 23.01], [-9.7, 3.79, 24.22], [-12.36, 2.52, 24.22], [-12.24, 5.31, 24.23], [-11.41, 3.87, 24.7], [-13.91, 2.52, 24.73], [-13.77, 5.44, 24.8], [-6.75, 1.09, 53.1], [-8.32, 2.77, 52.96], [-7.72, 6.88, 53.03], [-3.36, 5.35, 50.71], [-5.59, 1.42, 50.91], [-9.65, 0.75, 50.73], [-6.55, 4.78, 50.71], [-7.84, 6.8, 48.5], [-8.39, 2.83, 48.53], [-2.82, 5.17, 48.16], [-6.29, 1.24, 48.07], [-4.84, 3.53, 47.67], [-4.27, 7.47, 47.68], [-9.48, 5.03, 45.4], [-6.85, 1.1, 45.39], [-2.85, 1.58, 45.4], [-6.26, 5.51, 45.4], [-4.27, 7.47, 43.12], [-4.84, 3.54, 43.12], [-6.36, 1.26, 42.72], [-2.75, 5.19, 42.71], [-8.45, 2.91, 42.31], [-7.87, 6.84, 42.31], [-3.24, 5.35, 40.03], [-5.88, 1.42, 40.03], [-9.87, 0.94, 40.03], [-6.45, 4.87, 40.03], [-7.87, 6.84, 37.75], [-8.45, 2.91, 37.75], [-2.75, 5.18, 37.35], [-6.36, 1.26, 37.34], [-4.84, 3.53, 36.94], [-4.27, 7.47, 36.94], [-9.48, 5.03, 34.66], [-6.85, 1.1, 34.66], [-2.85, 1.58, 34.66], [-6.26, 5.51, 34.66], [-4.27, 7.47, 32.38], [-4.84, 3.54, 32.38], [-6.38, 1.21, 32.24], [-2.83, 5.19, 31.95], [-8.24, 2.76, 31.43], [-7.74, 6.81, 31.5], [-3.5, 5.59, 29.08], [-5.03, 2.11, 27.44], [-9.57, 0.65, 29.36], [-6.57, 4.73, 29.28], [-7.72, 6.91, 26.93], [-8.75, 2.93, 27.21], [-6.9, 1.22, 25.83], [-13.96, 1.09, 53.1], [-1.11, 2.77, 52.96], [-0.51, 6.88, 53.03], [-10.57, 5.35, 50.71], [-12.8, 1.42, 50.91], [-2.44, 0.75, 50.73], [-13.76, 4.78, 50.71], [-0.63, 6.8, 48.5], [-1.18, 2.83, 48.53], [-10.03, 5.17, 48.16], [-13.5, 1.24, 48.07], [-12.05, 3.53, 47.67], [-11.48, 7.47, 47.68], [-2.27, 5.03, 45.4], [-14.06, 1.1, 45.39], [-10.06, 1.58, 45.4], [-13.47, 5.51, 45.4], [-11.48, 7.47, 43.12], [-12.05, 3.54, 43.12], [-13.57, 1.26, 42.72], [-9.96, 5.19, 42.71], [-1.24, 2.91, 42.31], [-0.66, 6.84, 42.31], [-10.45, 5.35, 40.03], [-13.09, 1.42, 40.03], [-2.66, 0.94, 40.03], [-13.66, 4.87, 40.03], [-0.66, 6.84, 37.75], [-1.24, 2.91, 37.75], [-9.96, 5.18, 37.35], [-13.57, 1.26, 37.34], [-12.05, 3.53, 36.94], [-11.48, 7.47, 36.94], [-2.27, 5.03, 34.66], [-14.06, 1.1, 34.66], [-10.06, 1.58, 34.66], [-13.47, 5.51, 34.66], [-11.48, 7.47, 32.38], [-12.05, 3.54, 32.38], [-13.53, 1.23, 32.05], [-9.99, 5.21, 31.94], [-1.24, 2.91, 31.51], [-0.72, 6.85, 31.53], [-10.5, 5.37, 29.43], [-12.66, 1.36, 29.36], [-2.72, 0.87, 29.44], [-13.62, 4.77, 29.59], [-0.29, 6.65, 27.04], [-0.71, 2.74, 27.17], [-13.71, 0.86, 27.33]], "relaxed_positions_A": [[-6.67, 1.52, 7.38], [-6.67, 6.35, 7.38], [-9.05, 0.0, 7.47], [-5.12, 1.42, 7.88], [-5.12, 6.45, 7.88], [-7.34, 0.0, 7.85], [-7.19, 3.94, 9.02], [-9.33, 5.53, 9.11], [-9.33, 2.34, 9.11], [-7.3, 0.0, 10.26], [-4.86, 6.26, 10.62], [-4.87, 1.61, 10.62], [-8.97, 0.0, 10.8], [-6.57, 6.43, 10.94], [-6.57, 1.43, 10.94], [-8.96, 5.36, 11.92], [-8.96, 2.5, 11.92], [-6.56, 3.93, 12.04], [-7.26, 5.53, 12.26], [-7.26, 2.34, 12.26], [-4.9, 3.93, 12.56], [-4.81, 0.0, 13.74], [-6.94, 1.64, 13.74], [-6.94, 6.23, 13.74], [-4.9, 3.93, 14.92], [-7.26, 2.33, 15.23], [-7.26, 5.53, 15.23], [-6.56, 3.93, 15.44], [-8.97, 2.5, 15.57], [-8.97, 5.36, 15.57], [-6.56, 1.43, 16.55], [-6.56, 6.43, 16.55], [-8.96, 0.0, 16.67], [-4.86, 1.6, 16.89], [-4.86, 6.26, 16.89], [-7.3, 0.0, 17.2], [-7.21, 3.93, 18.38], [-9.35, 5.57, 18.38], [-9.35, 2.29, 18.38], [-7.3, 0.0, 19.55], [-4.86, 6.26, 19.87], [-4.86, 1.6, 19.86], [-8.96, 7.86, 20.08], [-6.57, 6.43, 20.23], [-6.57, 1.44, 20.18], [-8.96, 5.33, 21.14], [-8.97, 2.47, 21.21], [-6.56, 3.9, 21.37], [-7.27, 5.5, 21.51], [-7.24, 2.28, 21.55], [-4.88, 3.92, 21.9], [-4.79, 7.7, 23.18], [-6.91, 1.48, 22.99], [-7.07, 6.17, 23.06], [-4.88, 4.0, 24.3], [-7.33, 2.11, 24.5], [-7.5, 5.11, 24.24], [-6.59, 3.76, 24.67], [-9.03, 2.31, 24.67], [-8.96, 5.18, 25.06], [-1.86, 1.52, 7.38], [-1.87, 6.35, 7.38], [-4.24, 0.0, 7.47], [-0.32, 1.42, 7.88], [-0.32, 6.45, 7.88], [-2.54, 0.0, 7.85], [-2.38, 3.94, 9.02], [-4.53, 5.53, 9.11], [-4.53, 2.34, 9.11], [-2.5, 0.0, 10.26], [-0.06, 6.26, 10.62], [-0.06, 1.61, 10.62], [-4.17, 0.0, 10.8], [-1.76, 6.43, 10.94], [-1.76, 1.43, 10.94], [-4.16, 5.36, 11.92], [-4.16, 2.5, 11.92], [-1.75, 3.93, 12.04], [-2.45, 5.53, 12.26], [-2.45, 2.34, 12.26], [-0.09, 3.93, 12.56], [-0.0, 0.0, 13.74], [-2.14, 1.64, 13.74], [-2.14, 6.23, 13.74], [-0.09, 3.93, 14.92], [-2.46, 2.33, 15.23], [-2.46, 5.53, 15.23], [-1.75, 3.93, 15.44], [-4.16, 2.5, 15.57], [-4.16, 5.36, 15.57], [-1.76, 1.43, 16.55], [-1.76, 6.43, 16.55], [-4.16, 0.0, 16.67], [-0.05, 1.6, 16.89], [-0.05, 6.26, 16.89], [-2.49, 0.0, 17.2], [-2.4, 3.93, 18.38], [-4.54, 5.57, 18.38], [-4.54, 2.29, 18.38], [-2.49, 0.0, 19.55], [-0.06, 6.27, 19.86], [-0.05, 1.6, 19.86], [-4.16, 7.86, 20.07], [-1.76, 6.45, 20.23], [-1.75, 1.43, 20.21], [-4.18, 5.37, 21.2], [-4.16, 2.52, 21.15], [-1.76, 3.96, 21.27], [-2.48, 5.56, 21.57], [-2.47, 2.36, 21.48], [-0.11, 3.97, 21.82], [-0.19, -0.0, 23.08], [-2.17, 1.7, 23.01], [-2.19, 6.25, 23.05], [-0.15, 4.03, 24.17], [-2.65, 2.67, 24.25], [-2.61, 5.79, 24.7], [-1.77, 4.03, 24.76], [-4.14, 2.55, 24.95], [-4.32, 5.51, 24.82], [-11.48, 1.52, 7.38], [-11.48, 6.35, 7.38], [-13.85, 0.0, 7.47], [-9.93, 1.42, 7.88], [-9.93, 6.45, 7.88], [-12.15, 0.0, 7.85], [-12.0, 3.94, 9.02], [-14.14, 5.53, 9.11], [-14.14, 2.34, 9.11], [-12.11, 0.0, 10.26], [-9.67, 6.26, 10.62], [-9.67, 1.61, 10.62], [-13.78, 0.0, 10.8], [-11.37, 6.43, 10.94], [-11.37, 1.43, 10.94], [-13.77, 5.36, 11.92], [-13.77, 2.5, 11.92], [-11.36, 3.93, 12.04], [-12.06, 5.53, 12.26], [-12.06, 2.34, 12.26], [-9.7, 3.93, 12.56], [-9.61, 0.0, 13.74], [-11.75, 1.64, 13.74], [-11.75, 6.23, 13.74], [-9.7, 3.93, 14.92], [-12.07, 2.33, 15.23], [-12.07, 5.53, 15.23], [-11.37, 3.93, 15.44], [-13.77, 2.5, 15.57], [-13.77, 5.36, 15.57], [-11.37, 1.43, 16.55], [-11.37, 6.43, 16.55], [-13.77, 0.0, 16.67], [-9.67, 1.6, 16.89], [-9.67, 6.26, 16.89], [-12.11, 0.0, 17.2], [-12.02, 3.93, 18.38], [-14.15, 5.57, 18.38], [-14.15, 2.29, 18.38], [-12.11, 0.0, 19.55], [-9.66, 6.26, 19.85], [-9.66, 1.6, 19.86], [-13.76, 0.01, 20.08], [-11.36, 6.43, 20.2], [-11.36, 1.43, 20.21], [-13.75, 5.39, 21.18], [-13.78, 2.52, 21.18], [-11.36, 3.92, 21.33], [-12.04, 5.54, 21.5], [-12.08, 2.32, 21.5], [-9.68, 3.92, 21.84], [-9.53, 0.14, 22.98], [-11.76, 1.58, 23.0], [-11.6, 6.22, 23.0], [-9.68, 3.81, 24.21], [-12.33, 2.49, 24.25], [-12.21, 5.33, 24.24], [-11.38, 3.87, 24.68], [-13.89, 2.52, 24.71], [-13.76, 5.46, 24.77], [-6.69, 1.05, 53.14], [-8.26, 2.74, 53.0], [-7.66, 6.84, 53.07], [-3.3, 5.31, 50.75], [-5.54, 1.38, 50.95], [-9.59, 0.71, 50.77], [-6.49, 4.74, 50.75], [-7.78, 6.76, 48.54], [-8.34, 2.79, 48.57], [-2.76, 5.13, 48.2], [-6.24, 1.2, 48.11], [-4.79, 3.5, 47.71], [-4.22, 7.43, 47.71], [-9.42, 4.99, 45.44], [-6.79, 1.06, 45.43], [-2.8, 1.54, 45.44], [-6.2, 5.47, 45.44], [-4.22, 7.43, 43.16], [-4.79, 3.5, 43.16], [-6.3, 1.22, 42.75], [-2.7, 5.15, 42.75], [-8.39, 2.87, 42.35], [-7.82, 6.8, 42.35], [-3.18, 5.31, 40.07], [-5.82, 1.38, 40.07], [-9.81, 0.9, 40.07], [-6.4, 4.83, 40.07], [-7.81, 6.8, 37.79], [-8.4, 2.87, 37.79], [-2.7, 5.15, 37.39], [-6.3, 1.22, 37.38], [-4.79, 3.5, 36.98], [-4.22, 7.43, 36.98], [-9.42, 4.99, 34.7], [-6.79, 1.06, 34.7], [-2.8, 1.54, 34.7], [-6.2, 5.47, 34.7], [-4.22, 7.43, 32.42], [-4.79, 3.5, 32.42], [-6.32, 1.18, 32.28], [-2.77, 5.17, 31.96], [-8.19, 2.74, 31.48], [-7.68, 6.8, 31.54], [-3.4, 5.54, 29.14], [-4.98, 2.11, 27.44], [-9.52, 0.6, 29.38], [-6.55, 4.67, 29.28], [-7.62, 6.9, 26.98], [-8.77, 2.88, 27.23], [-6.88, 1.24, 25.83], [-13.9, 1.05, 53.14], [-1.05, 2.74, 53.0], [-0.45, 6.84, 53.07], [-10.51, 5.31, 50.75], [-12.75, 1.38, 50.95], [-2.38, 0.71, 50.77], [-13.7, 4.74, 50.75], [-0.57, 6.76, 48.54], [-1.13, 2.79, 48.57], [-9.97, 5.13, 48.2], [-13.45, 1.2, 48.11], [-12.0, 3.5, 47.71], [-11.43, 7.43, 47.71], [-2.21, 4.99, 45.44], [-14.0, 1.06, 45.43], [-10.01, 1.54, 45.44], [-13.41, 5.47, 45.44], [-11.43, 7.43, 43.16], [-12.0, 3.5, 43.16], [-13.51, 1.22, 42.75], [-9.91, 5.15, 42.75], [-1.18, 2.87, 42.35], [-0.61, 6.8, 42.35], [-10.39, 5.31, 40.07], [-13.03, 1.38, 40.07], [-2.6, 0.9, 40.07], [-13.61, 4.83, 40.07], [-0.6, 6.8, 37.79], [-1.19, 2.87, 37.79], [-9.91, 5.15, 37.39], [-13.51, 1.22, 37.38], [-12.0, 3.5, 36.98], [-11.43, 7.43, 36.98], [-2.21, 4.99, 34.7], [-14.0, 1.06, 34.7], [-10.01, 1.54, 34.7], [-13.41, 5.47, 34.7], [-11.43, 7.43, 32.42], [-12.0, 3.5, 32.42], [-13.49, 1.2, 32.09], [-9.93, 5.17, 31.98], [-1.18, 2.9, 31.56], [-0.66, 6.83, 31.6], [-10.4, 5.32, 29.47], [-12.64, 1.28, 29.4], [-2.64, 0.85, 29.49], [-13.57, 4.74, 29.63], [-0.21, 6.64, 27.07], [-0.66, 2.72, 27.2], [-13.63, 0.86, 27.3]], "largest_force_eV_per_A": 0.2}, "notes_on_the_results": {"warnings": ["Alone, the slab of Ba₃GeO has states deep in its gap, as a face that isn't fully reconstructed does. Its bare levels, the dipole and the work may therefore be far from a real surface's, and so may the line-up where the crystals hardly bond.", "The joined cell has next to no gap in r²SCAN, so the offsets depend on how the states there are filled.", "The joined cell has rearranged, moving an atom of Ba in Ba₃GeO by 2.2 Å, and another search could end elsewhere.", "The crystals have begun to react or mix, and the values include that. These atoms have lost at least half of their shortest bonds to their own crystal, and are bonded to the other: 1 Ba of Ba₃GeO (from O to N)."]}, "run_times": ["structure search with the learned potential PET-MAD and D3 (280 atoms): 1,443 s on 16 vCPUs (AMD EPYC).", "r²SCAN+rVV10 potentials and edges of a bulk crystal in our DFT code, 2 runs (15 to 20 atoms): 15 to 20 s each on 16 vCPUs (Intel Xeon).", "HSE06 band edges of a bulk crystal in our DFT code (15 atoms): 12 s on 16 vCPUs (AMD EPYC).", "HSE06 band edges of a bulk crystal in our DFT code (20 atoms): 7 s on 60 vCPUs (AMD EPYC).", "r²SCAN+rVV10 relaxation of a slab in our DFT code, 2 runs (180 to 280 atoms): 125 to 1,802 s each on 16 vCPUs (AMD EPYC).", "r²SCAN+rVV10 single point of a slab in our DFT code (280 atoms): 299 s on 60 vCPUs (Intel Xeon).", "r²SCAN+rVV10 single point of a slab in our DFT code (180 atoms): 130 s on 16 vCPUs (AMD EPYC).", "r²SCAN+rVV10 relaxation of a slab in our DFT code (100 atoms): 469 s on 16 vCPUs (AMD EPYC).", "r²SCAN+rVV10 single point of a slab in our DFT code (100 atoms): 808 s on 16 vCPUs (Intel Xeon)."]}